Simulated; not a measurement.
{"material": "Fd-3m Si(100) on Fm-3m NiO(100)", "family": "junctions of semiconductors and insulators", "design": {"substrate": "NiO", "film": "Si", "fit": 1}, "method": "One abrupt interface between two stoichiometric slabs in vacuum, at 0 K, with the film strained to the substrate. Indices are on the axes of each space group's standard setting. Each crystal was relaxed beforehand in r²SCAN+rVV10 in VASP. The learned potential PET-MAD ranked its faces and endings, and with D3 chose the arrangement, and but for magnetic metals and some other magnets set the film's thinning and inner displacements and each slab's far face, which DFT holds as they are. r²SCAN+rVV10 in our DFT code (PAW, 480 eV, dipole correction) relaxed up to 6 Å on each side of the interface, and the same atoms of each slab alone, for up to three pairs of endings. The values are those of the pair with the highest work of separation less the cost of its two cuts, which is the potential's less what the bare slabs gain in DFT. Band edges are those of the unstrained bulk crystals in HSE06, plus any spin–orbit shift from r²SCAN in VASP, lined up by the atoms' potentials in each slab's middle, and followed to the interface along any field there.", "check_against_measurements": {"summary": "The valence offsets were compared with published measurements on 103 pairs, whatever face was measured, and the conduction offsets on 40, many of them derived from measured gaps. They were 0.91 and 0.93 eV off (root mean square). Half of the valence offsets were within 0.38 eV, but 19 missed by over 1 eV, and the worst by 3.9 eV. Sorted afterwards, those with a face that is said to be made neutral by a partly filled plane, or with a warning of a field, did no better than predicting no change, and those with a gap of over 6 eV were about 1.2 eV off. The work and the dipole are unchecked. About a fifth of the library was added after this comparison: most of its magnets, ordered alloys and semimetals, every crystal of over 24 atoms, and those with Pr, Nd or a noble gas.", "properties": {"valence offset": {"bar": "missed, with a mean error in a change of 0.92 eV, against a bar of 0.35 and 1.76 for predicting no change", "least_change_taken_as_resolved": "0.95 eV"}, "conduction offset": {"bar": "missed, with a mean error in a change of 0.70 eV, against a bar of 0.35 and 1.42 for predicting no change", "least_change_taken_as_resolved": "0.95 eV"}}}, "known_limit": "Our DFT code often warns that a k-mesh, which is shifted off Γ, lacks the crystal's symmetry. For 107 bulk crystals with that warning, the HSE06 gaps were within 0.1 eV of VASP's. Its effect on the slabs is untested.", "warnings": ["HSE06 can miss a magnet's gap by over 1 eV. It makes those of iron(III)'s and chromium(III)'s oxides too wide, and those of manganese(II)'s compounds too narrow.", "Nothing tests how far the two crystals would react in time, or whether this interface could be grown. Other faces, endings or oxygen contents can give very different values."], "caution": "Some of these results are doubtful; see the notes after them.", "substrate": {"formula": "NiO", "space_group": "Fm-3m", "lattice_lengths_A": [4.149, 4.149, 4.149], "face": "(100)", "cells_in_the_ending": 1, "outer_planes_before_relaxing": "Ni₂O₂, Ni₂O₂ at 2.1 Å", "on_the_relaxed_bare_face": "each element's outermost atom lies at a depth of 0.0 Å for O and 0.0 Å for Ni", "space_group_note": "The group is that without the spins. The cell was relaxed in a magnetic order of lower symmetry.", "hse06_gap_eV": 4.63, "r2scan_rvv10_gap_without_spin_orbit_coupling_eV": 2.4, "spin_orbit_coupling_included": false, "bare_ionisation_energy_eV": 6.06, "bare_electron_affinity_eV": 1.43}, "film": {"formula": "Si", "space_group": "Fd-3m", "lattice_lengths_A": [5.431, 5.431, 5.431], "face": "(100)", "cells_in_the_ending": 1, "outer_planes_before_relaxing": "Si, Si at 1.4 Å, Si at 2.7 Å", "note": "The lattice lengths are the unstrained crystal's, and the bare levels the strained film's.", "hse06_gap_eV": 1.12, "r2scan_rvv10_gap_without_spin_orbit_coupling_eV": 0.72, "spin_orbit_coupling_included": false, "bare_ionisation_energy_eV": 5.13, "bare_electron_affinity_eV": 4.02}, "fit": "5 cells of Si(100) on 4 of NiO(100), with [031] along [001], in 68.9 Å² and 239 atoms; the film is strained by −3.3% and −3.5% in the plane and +3.0% along its normal", "values": {"valence_offset_eV": 2.15, "conduction_offset_eV": -1.36, "work_of_separation_J_per_m2": 1.63, "shortest_distance_across_A": 1.73, "interface_dipole_eV": 1.22, "alignment": "straddling (type I), with the lower conduction edge in Si and the higher valence edge in Si"}, "standard_errors": {}, "definitions": {"valence_offset_eV": "The film's valence edge less the substrate's.", "conduction_offset_eV": "The film's conduction edge less the substrate's.", "work_of_separation_J_per_m2": "The energy to part the interface into two relaxed slabs, with the film still strained.", "shortest_distance_across_A": "The shortest distance between an atom of the substrate and one of the film.", "interface_dipole_eV": "How far joining raises the film's levels against the substrate's, from where a common vacuum level puts them."}, "search": ["the learned potential PET-MAD, with D3's dispersion, relaxed 32 placings, and has a work of separation of 0.75 J/m² for this one", "NiO ends, before relaxing and in one cell of its face, in Ni₂O₂, Ni₂O₂ at 2.1 Å", "Si ends, before relaxing and in one cell of its face, in Si, Si at 1.4 Å, Si at 2.7 Å", "the far face of Si, away from the interface, is capped with hydrogen, which the count of atoms includes", "the potential has no spin, and was given Mg in place of Ni"], "other_endings": [], "bonding": "shortest distance across 1.73 Å (Si–O, the film's atom first); contacts within 1.17 times their covalent radii and 0.7 Å of both atoms' shortest: Si–O 2.9 per nm² at 1.73–1.77 Å, Si–Ni 5.8 per nm² at 2.28–2.42 Å", "magnetism": ["bulk NiO is antiferromagnetic, with 1.6 µB on Ni, which came lowest from 3 collinear starts in VASP's r²SCAN before it was relaxed, by 170 meV for each magnetic atom; longer and non-collinear orders weren't tried, and the real crystal's may differ", "in our DFT code's spheres, which differ from VASP's, its magnetic atoms nearest the interface have 1.2 to 1.5 µB on Ni, against 1.6 µB on Ni at the bare face; inside the slab they have 1.6 µB on Ni", "NiO's cells are counted as magnetic ones, and its slab's moments needn't cancel", "with spins started as in the bulk, the joined cell has 0.0 µB, and its parts 0.0"], "moments_of_the_structures_atoms_bohr_magnetons": [1.56, 0.06, -1.56, -0.06, 1.58, -0.03, -1.58, 0.03, 1.57, -0.0, -1.57, 0.0, 1.57, -0.0, -1.57, 0.0, 1.57, -0.0, -1.57, 0.0, 1.57, -0.0, -1.57, 0.0, 1.57, -0.01, -1.57, 0.01, 1.56, -0.03, -1.55, 0.03, 1.48, -0.06, -1.3, 0.05, 1.56, 0.06, -1.56, -0.06, 1.58, -0.03, -1.58, 0.03, 1.57, -0.0, -1.57, 0.0, 1.57, -0.0, -1.57, 0.0, 1.57, -0.0, -1.57, 0.0, 1.57, 0.0, -1.57, 0.0, 1.56, -0.01, -1.57, 0.01, 1.55, -0.01, -1.56, -0.04, 1.51, -0.05, -1.51, 0.05, 1.56, 0.06, -1.56, -0.06, 1.58, -0.03, -1.58, 0.03, 1.57, 0.0, -1.57, 0.0, 1.57, -0.0, -1.57, 0.0, 1.57, -0.0, -1.57, -0.0, 1.57, -0.0, -1.56, -0.0, 1.57, 0.03, -1.56, 0.01, 1.54, 0.03, -1.56, 0.03, 1.42, -0.05, -1.26, 0.02, 1.56, 0.06, -1.56, -0.06, 1.58, -0.03, -1.58, 0.03, 1.57, 0.0, -1.57, 0.0, 1.57, -0.0, -1.57, 0.0, 1.57, -0.0, -1.57, -0.0, 1.57, 0.01, -1.56, -0.01, 1.56, 0.03, -1.56, 0.0, 1.55, 0.03, -1.57, -0.04, 1.15, -0.08, -1.49, 0.03, 0.0, 0.0, 0.0, -0.0, -0.0, -0.0, 0.0, 0.0, 0.0, 0.0, -0.0, -0.0, 0.0, 0.0, 0.01, 0.01, 0.01, -0.0, -0.0, -0.0, -0.0, 0.0, -0.0, 0.0, 0.0, -0.0, -0.0, -0.0, -0.0, 0.0, -0.0, -0.0, -0.01, 0.0, 0.02, 0.02, -0.0, -0.0, 0.0, -0.0, -0.0, -0.0, 0.0, -0.0, 0.0, -0.0, -0.0, -0.0, -0.0, 0.0, 0.0, -0.0, 0.01, 0.01, 0.05, 0.0, 0.0, 0.0, -0.0, 0.0, -0.0, 0.0, -0.0, -0.0, -0.0, -0.0, 0.0, 0.0, 0.0, 0.0, -0.0, 0.01, -0.02, -0.08, -0.0, 0.0, 0.0, -0.0, -0.0, -0.0, -0.0, 0.0, 0.0, 0.0, -0.0, -0.0, -0.0, 0.0, -0.0, 0.0, -0.01, -0.01, 0.01, 0.0, 0.0], "structure": {"cell_A": [[5.873, 5.862, 0.0], [-5.873, 5.862, 0.0], [0.0, 0.0, 56.0]], "symbols": "Ni O Ni O Ni O Ni O Ni O Ni O Ni O Ni O Ni O Ni O Ni O Ni O Ni O Ni O Ni O Ni O Ni O Ni O Ni O Ni O Ni O Ni O Ni O Ni O Ni O Ni O Ni O Ni O Ni O Ni O Ni O Ni O Ni O Ni O Ni O Ni O Ni O Ni O Ni O Ni O Ni O Ni O Ni O Ni O Ni O Ni O Ni O Ni O Ni O Ni O Ni O Ni O Ni O Ni O Ni O Ni O Ni O Ni O Ni O Ni O Ni O Ni O Ni O Ni O Ni O Ni O Ni O Ni O Ni O Ni O Ni O Ni O Si Si Si Si Si Si Si Si Si Si Si Si Si Si Si Si Si H H Si Si Si Si Si Si Si Si Si Si Si Si Si Si Si Si Si H H Si Si Si Si Si Si Si Si Si Si Si Si Si Si Si Si Si H H Si Si Si Si Si Si Si Si Si Si Si Si Si Si Si Si Si H H Si Si Si Si Si Si Si Si Si Si Si Si Si Si Si Si Si H H", "substrate_atoms": 144, "positions_from_the_learned_potential_A": [[2.93, 5.84, 6.56], [-1.47, 7.3, 6.55], [-2.94, 8.77, 6.56], [-1.47, 10.24, 6.55], [-1.47, 7.3, 8.66], [-2.94, 8.77, 8.68], [-1.47, 10.23, 8.66], [2.93, 5.84, 8.68], [-2.94, 8.77, 10.76], [-1.47, 10.23, 10.78], [2.94, 5.84, 10.76], [-1.47, 7.3, 10.78], [-1.47, 10.23, 12.87], [2.94, 5.84, 12.87], [-1.47, 7.3, 12.87], [-2.94, 8.77, 12.87], [2.94, 5.84, 14.95], [-1.47, 7.31, 14.95], [-2.94, 8.77, 14.95], [-1.47, 10.24, 14.95], [-1.47, 7.31, 17.02], [-2.94, 8.78, 17.02], [-1.47, 10.24, 17.02], [2.94, 5.85, 17.02], [-2.94, 8.78, 19.14], [-1.46, 10.24, 19.11], [2.94, 5.84, 19.14], [-1.47, 7.3, 19.12], [-1.47, 10.24, 21.24], [2.95, 5.86, 21.2], [-1.48, 7.3, 21.25], [-2.94, 8.76, 21.2], [-2.95, 5.95, 23.52], [-1.49, 7.26, 23.25], [2.93, 2.94, 23.42], [-1.41, 10.22, 23.24], [-0.0, 5.84, 6.56], [-4.41, 7.3, 6.55], [-0.0, 2.91, 6.56], [1.47, 4.37, 6.55], [-4.41, 7.3, 8.66], [-0.0, 2.91, 8.68], [1.47, 4.37, 8.66], [-0.0, 5.84, 8.68], [-0.0, 2.91, 10.76], [1.47, 4.37, 10.78], [-0.0, 5.84, 10.76], [-4.41, 7.3, 10.78], [1.47, 4.37, 12.87], [0.0, 5.84, 12.87], [-4.4, 7.3, 12.87], [0.0, 2.91, 12.87], [0.0, 5.84, 14.95], [-4.4, 7.31, 14.95], [0.0, 2.91, 14.95], [1.47, 4.38, 14.95], [-4.4, 7.31, 17.02], [0.0, 2.92, 17.02], [1.47, 4.38, 17.02], [0.0, 5.85, 17.02], [0.01, 2.91, 19.14], [1.46, 4.38, 19.11], [0.01, 5.85, 19.13], [-4.4, 7.3, 19.12], [1.47, 4.39, 21.25], [-0.03, 5.84, 21.22], [-4.4, 7.31, 21.27], [-0.03, 2.93, 21.23], [5.79, 5.88, 23.42], [-4.43, 7.26, 23.31], [0.08, 2.88, 23.41], [1.41, 4.41, 23.25], [-0.0, 11.7, 6.56], [1.47, 7.3, 6.55], [-0.0, 8.77, 6.56], [1.47, 10.24, 6.55], [1.47, 7.3, 8.66], [-0.0, 8.77, 8.68], [1.47, 10.23, 8.66], [-0.0, 11.7, 8.68], [-0.0, 8.77, 10.76], [1.47, 10.23, 10.78], [-0.0, 11.7, 10.76], [1.47, 7.3, 10.78], [1.47, 10.23, 12.87], [0.0, 11.7, 12.87], [1.47, 7.3, 12.87], [0.0, 8.77, 12.87], [0.0, 11.7, 14.95], [1.47, 7.31, 14.95], [0.0, 8.77, 14.95], [1.47, 10.24, 14.95], [1.47, 7.31, 17.02], [0.0, 8.78, 17.02], [1.47, 10.24, 17.02], [0.0, 11.71, 17.02], [-0.01, 8.77, 19.13], [1.48, 10.24, 19.1], [-0.01, 11.71, 19.13], [1.48, 7.32, 19.12], [1.47, 10.24, 21.12], [0.04, 11.69, 21.23], [1.48, 7.31, 21.25], [0.04, 8.8, 21.22], [0.09, 5.95, 23.5], [1.5, 7.37, 23.26], [-0.08, 8.7, 23.42], [1.42, 10.3, 24.07], [-2.94, 5.84, 6.56], [4.4, 7.3, 6.55], [2.93, 8.77, 6.56], [-1.47, 4.37, 6.55], [4.4, 7.3, 8.66], [2.93, 8.77, 8.68], [-1.47, 4.37, 8.66], [-2.94, 5.84, 8.68], [2.94, 8.77, 10.76], [-1.47, 4.37, 10.78], [-2.94, 5.84, 10.76], [4.4, 7.3, 10.78], [-1.47, 4.37, 12.87], [-2.94, 5.84, 12.87], [4.4, 7.3, 12.87], [2.94, 8.77, 12.87], [-2.94, 5.84, 14.95], [4.4, 7.31, 14.95], [2.94, 8.77, 14.95], [-1.47, 4.38, 14.95], [4.4, 7.31, 17.02], [2.94, 8.78, 17.02], [-1.47, 4.38, 17.02], [-2.94, 5.85, 17.02], [2.94, 8.77, 19.12], [-1.48, 4.38, 19.1], [-2.94, 5.86, 19.12], [4.4, 7.32, 19.12], [-1.46, 4.39, 21.15], [-2.95, 5.78, 21.31], [4.41, 7.32, 21.26], [-2.93, 2.98, 21.3], [2.95, 5.82, 23.4], [-1.42, 1.49, 23.29], [2.98, 8.66, 23.5], [-1.47, 4.3, 23.95], [-4.96, 5.15, 48.06], [-4.06, 6.8, 46.72], [0.05, 1.53, 45.33], [5.31, 5.64, 43.94], [-4.68, 5.05, 42.55], [-4.09, 6.81, 41.15], [0.02, 1.53, 39.75], [5.31, 5.64, 38.35], [-4.68, 5.05, 36.95], [-4.09, 6.81, 35.55], [0.02, 1.53, 34.16], [5.31, 5.64, 32.76], [-4.68, 5.05, 31.36], [-4.15, 6.83, 29.92], [0.03, 1.53, 28.38], [5.34, 5.52, 27.03], [1.03, 10.03, 25.8], [-4.49, 4.99, 49.45], [5.38, 5.62, 48.24], [-1.44, 3.98, 48.06], [-0.53, 5.63, 46.72], [-2.3, 6.22, 45.33], [-2.92, 4.47, 43.94], [-1.15, 3.88, 42.55], [-0.57, 5.64, 41.15], [-2.33, 6.22, 39.75], [-2.92, 4.47, 38.35], [-1.15, 3.88, 36.95], [-0.57, 5.64, 35.55], [-2.33, 6.22, 34.16], [-2.92, 4.47, 32.76], [-1.15, 3.88, 31.36], [-0.64, 5.65, 29.99], [-2.4, 6.21, 28.55], [-2.9, 4.42, 27.09], [-1.04, 4.65, 25.7], [-0.96, 3.82, 49.45], [-2.84, 4.45, 48.24], [-0.26, 7.5, 48.06], [0.64, 9.15, 46.72], [-1.12, 9.73, 45.33], [-1.74, 7.98, 43.94], [0.02, 7.4, 42.55], [0.61, 9.16, 41.15], [-1.15, 9.74, 39.75], [-1.74, 7.98, 38.35], [0.02, 7.4, 36.95], [0.61, 9.16, 35.55], [-1.15, 9.74, 34.16], [-1.74, 7.98, 32.76], [0.02, 7.4, 31.36], [0.69, 9.14, 30.0], [-1.08, 9.79, 28.67], [-1.75, 8.06, 27.33], [0.1, 7.69, 26.02], [0.21, 7.34, 49.45], [-1.66, 7.97, 48.24], [3.26, 6.32, 48.06], [-1.71, 2.11, 46.72], [2.4, 8.56, 45.33], [1.78, 6.81, 43.94], [3.54, 6.22, 42.55], [-1.74, 2.12, 41.15], [2.37, 8.57, 39.75], [1.78, 6.81, 38.35], [3.54, 6.22, 36.95], [-1.74, 2.12, 35.55], [2.37, 8.57, 34.16], [1.78, 6.81, 32.76], [3.54, 6.22, 31.36], [-1.64, 2.09, 29.95], [2.47, 8.56, 28.61], [1.79, 6.8, 27.31], [3.27, 5.6, 26.01], [3.74, 6.17, 49.45], [1.86, 6.79, 48.24], [2.08, 2.81, 48.06], [2.99, 4.46, 46.72], [1.23, 5.04, 45.33], [0.61, 3.29, 43.94], [2.37, 2.71, 42.55], [2.96, 4.47, 41.15], [1.19, 5.05, 39.75], [0.61, 3.29, 38.35], [2.37, 2.71, 36.95], [2.96, 4.47, 35.55], [1.19, 5.05, 34.16], [0.61, 3.29, 32.76], [2.37, 2.71, 31.36], [2.93, 4.48, 29.96], [1.09, 5.03, 28.61], [0.53, 3.39, 27.0], [2.62, 3.32, 26.01], [2.56, 2.65, 49.45], [0.69, 3.28, 48.24]], "relaxed_positions_A": [[2.93, 5.84, 6.56], [-1.47, 7.3, 6.55], [-2.94, 8.77, 6.56], [-1.47, 10.24, 6.55], [-1.47, 7.3, 8.66], [-2.94, 8.77, 8.68], [-1.47, 10.23, 8.66], [2.93, 5.84, 8.68], [-2.94, 8.77, 10.76], [-1.47, 10.23, 10.78], [2.94, 5.84, 10.76], [-1.47, 7.3, 10.78], [-1.47, 10.23, 12.87], [2.94, 5.84, 12.87], [-1.47, 7.3, 12.87], [-2.94, 8.77, 12.87], [2.94, 5.84, 14.95], [-1.47, 7.31, 14.95], [-2.94, 8.77, 14.95], [-1.47, 10.24, 14.95], [-1.47, 7.31, 17.02], [-2.94, 8.78, 17.02], [-1.47, 10.24, 17.02], [2.94, 5.85, 17.02], [-2.94, 8.78, 19.1], [-1.46, 10.25, 19.09], [2.93, 5.84, 19.1], [-1.48, 7.3, 19.1], [-1.48, 10.22, 21.19], [2.94, 5.86, 21.14], [-1.48, 7.32, 21.17], [-2.95, 8.77, 21.14], [-2.96, 5.94, 23.34], [-1.52, 7.27, 23.15], [2.89, 2.91, 23.33], [-1.45, 10.23, 23.19], [-0.0, 5.84, 6.56], [-4.41, 7.3, 6.55], [-0.0, 2.91, 6.56], [1.47, 4.37, 6.55], [-4.41, 7.3, 8.66], [-0.0, 2.91, 8.68], [1.47, 4.37, 8.66], [-0.0, 5.84, 8.68], [-0.0, 2.91, 10.76], [1.47, 4.37, 10.78], [-0.0, 5.84, 10.76], [-4.41, 7.3, 10.78], [1.47, 4.37, 12.87], [0.0, 5.84, 12.87], [-4.4, 7.3, 12.87], [0.0, 2.91, 12.87], [0.0, 5.84, 14.95], [-4.4, 7.31, 14.95], [0.0, 2.91, 14.95], [1.47, 4.38, 14.95], [-4.4, 7.31, 17.02], [0.0, 2.92, 17.02], [1.47, 4.38, 17.02], [0.0, 5.85, 17.02], [-0.0, 2.92, 19.11], [1.45, 4.38, 19.09], [-0.0, 5.85, 19.11], [-4.41, 7.3, 19.1], [1.46, 4.39, 21.19], [-0.03, 5.84, 21.18], [-4.41, 7.31, 21.18], [-0.04, 2.93, 21.21], [5.81, 5.86, 23.27], [-4.45, 7.28, 23.19], [0.05, 2.86, 23.29], [1.44, 4.41, 23.18], [-0.0, 11.7, 6.56], [1.47, 7.3, 6.55], [-0.0, 8.77, 6.56], [1.47, 10.24, 6.55], [1.47, 7.3, 8.66], [-0.0, 8.77, 8.68], [1.47, 10.23, 8.66], [-0.0, 11.7, 8.68], [-0.0, 8.77, 10.76], [1.47, 10.23, 10.78], [-0.0, 11.7, 10.76], [1.47, 7.3, 10.78], [1.47, 10.23, 12.87], [0.0, 11.7, 12.87], [1.47, 7.3, 12.87], [0.0, 8.77, 12.87], [0.0, 11.7, 14.95], [1.47, 7.31, 14.95], [0.0, 8.77, 14.95], [1.47, 10.24, 14.95], [1.47, 7.31, 17.02], [0.0, 8.78, 17.02], [1.47, 10.24, 17.02], [0.0, 11.71, 17.02], [-0.01, 8.77, 19.1], [1.48, 10.24, 19.11], [-0.01, 11.71, 19.11], [1.47, 7.32, 19.1], [1.45, 10.23, 21.16], [0.02, 11.68, 21.2], [1.46, 7.3, 21.19], [0.02, 8.8, 21.17], [0.03, 5.89, 23.41], [1.5, 7.31, 23.19], [-0.08, 8.62, 23.39], [1.48, 10.34, 23.76], [-2.94, 5.84, 6.56], [4.4, 7.3, 6.55], [2.93, 8.77, 6.56], [-1.47, 4.37, 6.55], [4.4, 7.3, 8.66], [2.93, 8.77, 8.68], [-1.47, 4.37, 8.66], [-2.94, 5.84, 8.68], [2.94, 8.77, 10.76], [-1.47, 4.37, 10.78], [-2.94, 5.84, 10.76], [4.4, 7.3, 10.78], [-1.47, 4.37, 12.87], [-2.94, 5.84, 12.87], [4.4, 7.3, 12.87], [2.94, 8.77, 12.87], [-2.94, 5.84, 14.95], [4.4, 7.31, 14.95], [2.94, 8.77, 14.95], [-1.47, 4.38, 14.95], [4.4, 7.31, 17.02], [2.94, 8.78, 17.02], [-1.47, 4.38, 17.02], [-2.94, 5.85, 17.02], [2.93, 8.77, 19.11], [-1.48, 4.37, 19.12], [-2.94, 5.85, 19.11], [4.4, 7.32, 19.11], [-1.46, 4.39, 21.18], [-2.96, 5.78, 21.25], [4.39, 7.3, 21.19], [-2.94, 2.97, 21.27], [2.97, 5.81, 23.33], [-1.47, 1.44, 23.21], [2.94, 8.67, 23.34], [-1.49, 4.23, 23.64], [-4.92, 5.23, 47.62], [-4.02, 6.88, 46.28], [0.09, 1.61, 44.9], [5.35, 5.72, 43.5], [-4.64, 5.13, 42.11], [-4.05, 6.89, 40.71], [0.06, 1.61, 39.31], [5.35, 5.72, 37.91], [-4.64, 5.13, 36.51], [-4.05, 6.89, 35.11], [0.06, 1.61, 33.72], [5.35, 5.72, 32.32], [-4.64, 5.13, 30.92], [-4.12, 6.91, 29.5], [0.04, 1.6, 27.98], [5.37, 5.64, 26.58], [1.1, 10.18, 25.44], [-4.45, 5.07, 49.01], [5.42, 5.7, 47.8], [-1.4, 4.06, 47.62], [-0.49, 5.71, 46.28], [-2.26, 6.3, 44.9], [-2.88, 4.55, 43.5], [-1.11, 3.96, 42.11], [-0.53, 5.72, 40.71], [-2.29, 6.3, 39.31], [-2.88, 4.55, 37.91], [-1.11, 3.96, 36.51], [-0.53, 5.72, 35.11], [-2.29, 6.3, 33.72], [-2.88, 4.55, 32.32], [-1.11, 3.96, 30.92], [-0.57, 5.72, 29.55], [-2.35, 6.28, 28.17], [-2.82, 4.54, 26.71], [-0.97, 4.69, 25.26], [-0.92, 3.9, 49.01], [-2.8, 4.53, 47.8], [-0.22, 7.58, 47.62], [0.68, 9.23, 46.28], [-1.08, 9.81, 44.9], [-1.7, 8.06, 43.5], [0.06, 7.48, 42.11], [0.65, 9.24, 40.71], [-1.11, 9.82, 39.31], [-1.7, 8.06, 37.91], [0.06, 7.48, 36.51], [0.65, 9.24, 35.11], [-1.11, 9.82, 33.72], [-1.7, 8.06, 32.32], [0.06, 7.48, 30.92], [0.72, 9.23, 29.53], [-1.06, 9.87, 28.21], [-1.7, 8.09, 26.91], [0.19, 7.97, 25.61], [0.25, 7.42, 49.01], [-1.62, 8.05, 47.8], [3.3, 6.4, 47.62], [-1.67, 2.19, 46.28], [2.44, 8.64, 44.9], [1.82, 6.89, 43.5], [3.58, 6.3, 42.11], [-1.7, 2.2, 40.71], [2.41, 8.65, 39.31], [1.82, 6.89, 37.91], [3.58, 6.3, 36.51], [-1.7, 2.2, 35.11], [2.41, 8.65, 33.72], [1.82, 6.89, 32.32], [3.58, 6.3, 30.92], [-1.62, 2.17, 29.53], [2.52, 8.62, 28.15], [1.82, 6.87, 26.8], [3.28, 5.54, 25.57], [3.78, 6.25, 49.01], [1.9, 6.87, 47.8], [2.12, 2.89, 47.62], [3.03, 4.54, 46.28], [1.27, 5.12, 44.9], [0.65, 3.37, 43.5], [2.41, 2.79, 42.11], [3.0, 4.55, 40.71], [1.23, 5.13, 39.31], [0.65, 3.37, 37.91], [2.41, 2.79, 36.51], [3.0, 4.55, 35.11], [1.23, 5.13, 33.72], [0.65, 3.37, 32.32], [2.41, 2.79, 30.92], [2.96, 4.56, 29.52], [1.14, 5.1, 28.13], [0.55, 3.41, 26.58], [2.63, 3.26, 25.57], [2.6, 2.73, 49.01], [0.73, 3.36, 47.8]], "largest_force_eV_per_A": 0.069}, "notes_on_the_results": {"warnings": ["Alone, the slab of Si has states deep in its gap, as a face that isn't fully reconstructed does. Its bare levels, the dipole and the work may therefore be far from a real surface's, and so may the line-up where the crystals hardly bond.", "The joined cell has next to no gap in r²SCAN, so the offsets depend on how the states there are filled.", "Alone, the slab of Si has rearranged, moving an atom of Si by 1.2 Å. Its bare levels are that slab's, and the work is measured against it."]}, "run_times": ["structure search with the learned potential PET-MAD and D3 (239 atoms): 578 s on 16 vCPUs (AMD EPYC).", "r²SCAN+rVV10 potentials and edges of a bulk crystal in our DFT code, 2 runs (2 to 4 atoms): 5 to 7 s each on 16 vCPUs (AMD EPYC, Intel Xeon).", "HSE06 band edges of a bulk crystal in our DFT code, 2 runs (2 to 4 atoms): 6 to 9 s each on 16 vCPUs (AMD EPYC, Intel Xeon).", "r²SCAN+rVV10 relaxation of a slab in our DFT code, 4 runs (95 to 239 atoms): 97 to 3,715 s each on 16 vCPUs (AMD EPYC).", "r²SCAN+rVV10 single point of a slab in our DFT code (239 atoms): 681 s on 60 vCPUs (Intel Xeon).", "r²SCAN+rVV10 single point of a slab in our DFT code, 2 runs (95 to 144 atoms): 47 to 432 s each on 16 vCPUs (AMD EPYC)."]}